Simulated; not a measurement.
{"formula": "La3(SeO3)4F", "space_group": "P6_3mc", "property": "effective masses", "method": {"name": "r²SCAN without spin–orbit coupling or phonons, as the bare bands' conductivity masses, averaged over each edge's carriers at 300 K", "program": "The DFT code and BoltzTraP2 26.3.1", "known_error": "We have no test on bands as narrow as its holes', whose masses depend strongly on the functional, and whose real carriers often hop as small polarons, while in our tests the electrons' masses of 12 semiconductors were 8% off HSE06's."}, "notes": ["A carrier's mass is the harmonic mean over directions.", "The distance to the next band is the least at one k-point, among the states within 0.1 eV of the edge.", "Coordinates of k are in the reciprocal axes of the conventional cell.", "The remaining notes are on the crystal's structure and ground state.", "The gap in r²SCAN is typically 20 to 30% too narrow, by our tests."], "structure": {"cell": {"a": 10.752, "c": 7.313}, "sites": [["La", "6c", 0.4638, 0.5362, 0], ["Se", "2b", "1/3", "2/3", 0.4265], ["Se", "6c", 0.1567, 0.8433, 0.7675], ["O", "6c", 0.1818, 0.8182, 0.9912], ["O", "6c", 0.4157, 0.5843, 0.3222], ["O", "12d", 0.0841, 0.414, 0.6974], ["F", "2b", "1/3", "2/3", 0.9572]], "relaxed_in": "r²SCAN", "starting_structure": "a guess, made by putting other elements into another crystal's structure, and relaxing or resizing it with learned potentials"}, "values": {"electron_mass_mₑ": 2.4, "electron_masses_by_direction_mₑ": {"in the ab plane": 1.9, "along c": 4.3}, "electron_density_of_states_mass_mₑ": 3.3, "effective_density_of_conduction_states_at_300_K_per_cm3": 1.5e+20, "conduction_bottom_at": "A", "distance_to_the_next_conduction_band_eV": 0.0, "hole_mass_mₑ": 10, "hole_masses_by_direction_mₑ": {"in the ab plane": 26, "along c": 4.5}, "hole_density_of_states_mass_mₑ": 11, "effective_density_of_valence_states_at_300_K_per_cm3": 9.8e+20, "valence_top_at": "near k = (0.25, 0.08, 0)", "distance_to_the_next_valence_band_eV": 0.0}, "ground_state": {"method": "r²SCAN", "program": "dft", "energy_above_hull_meV_per_atom": 0, "magnetic_order": "none"}, "notes_on_the_results": {"notes": ["Two bands meet at the conduction bottom, to within 5 meV."]}, "run_times": {"this_property": ["r²SCAN single point with band energies, 4 runs (40 atoms, 36 k-points): from 30 s (bands at 16 k-points) to 5.5 min (bands at 320 k-points) on 16 vCPUs (AMD EPYC), summing to 13 min.", "r²SCAN single point with band energies (40 atoms, 36 k-points, bands at 1 k-point): 51 s on 4 vCPUs (AMD EPYC).", "BoltzTraP2, band interpolation and Boltzmann transport (40 atoms, 14 bands, 66 irreducible k-points): 4 s on 4 vCPUs (AMD EPYC).", "Together these used 3.6 vCPU-hours."]}}